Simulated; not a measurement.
{"reaction": "CrO2Cl2 + HI → CrO2ClI + HCl", "what": "Protolysis in the gas: the I of HI takes the place of Cl on Cr, and that leaves with its H.", "about": "One reaction of two uncharged molecules in the gas. The first is a precursor for atomic layer or chemical vapour deposition, a fragment of one or the product of its earlier exchanges, and the other a co-reactant, etchant, by-product or radical that it may meet. Such reactions run where doses overlap, and are only analogues of those on a surface. The reaction was listed by rule, so the same pair may react faster in another way, and its molecules may never have been made. Each is taken as a monomer, though some, such as BH3 and many of Al's, dimerise. Formulas show which atoms are joined, and no multiple bonds.", "method": {"program": "PySCF 2.15.1, in Gaussian basis sets with density fitting. Elements beyond Kr have scalar-relativistic core potentials, and lighter ones no relativity.", "search": "The learned potential OrbMol-v2 searched each molecule's shapes, conformers and spins. It sought the path from random guesses with the bonds half made, and by drawing the free molecules together, and followed each saddle down on both sides. Isomers of one complex are taken to interconvert freely.", "structures": "The lowest few forms of each molecule and the lowest path's saddles were relaxed in ωB97X-D3(BJ), in def2-TZVP with def2-SVP on C and H. So were that path's intermediates, and the reactants' complex and the deepest one where the potential binds them by over 34 kJ/mol, in one whole spin. That functional also gave the harmonic vibrations (by finite differences), the dipoles, the Mayer bond orders and the Hirshfeld charges, whose free atoms are spherical, spin-restricted Hartree–Fock ones.", "energies": "Single points on those structures in def2-TZVPD, with no counterpoise correction. ωB97M-V is the main method, and each molecule has the spin that is lowest in it. Open shells are unrestricted, and so is a singlet saddle, pair's complex or molecule with a partly filled d shell, where ωB97X-D3(BJ) finds that lower. Those states were tested for stability only in that functional, from which the others start. The d⁰ molecules of Cr, Ru and Os were tested too, unless a doubt says otherwise, but are taken as open shells only where all four functionals prefer that by 8 kJ/mol or more, since exact exchange favours it. Other singlet molecules are restricted and untested. r²SCAN has no exact exchange, and usually puts barriers too low. Spin–orbit coupling is left out, but for the levels of free O, OH and halogen atoms, which are from separate first-order PBE0 runs in our DFT code.", "CCSD(T)": "On restricted Hartree–Fock orbitals with a frozen core, in def2-TZVPP, plus MP2's change on going to def2-QZVPP. It isn't extrapolated to a complete basis. Transition metals' outer s and p shells, and the d shells of Ga to Br and In to I, are correlated in these valence bases with no counterpoise correction, which overbinds their saddles and complexes (by up to 26 kJ/mol, or 39%, in a few tests in MP2).", "thermal_terms": "Ideal gases at 1 bar, of rigid rotors with unscaled harmonic vibrations, each in one conformer. The entropy of modes under about 100 cm⁻¹ is damped by Grimme's formula. All the methods share these terms.", "rates": "Transition-state theory from the free reactants over each saddle, with Eckart's tunnelling. That is in series with their meeting, as hard spheres 5 Å across, and with the products' parting, by detailed balance with such a meeting (or for a single product, with its falling apart at kT/h). They're forward rates, in the limit of high pressure, with any complex in a steady state. An error of 10 kJ/mol changes one eightfold at 300 °C. The shared entropies' error can be tenfold too, and isn't in the spread."}, "known_errors": ["Against measurements on small molecules, ωB97M-V missed three of our five marks. Its reaction enthalpies are off by 7 kJ/mol on average (8%) in 27 cases with no transition metal, which passed, and by 20 (24%) in 14 with one, which missed. Its 16 rates of abstraction are off threefold on average, which passed. Its 12 other rates are off twentyfold, and their changes between like cases by 106%, which missed. The worst are its only two of transition metals: Ti(NMe2)4 with NH3 is ten million times too slow, for no known reason, and Fe(CO)4 with H2, which changes spin, 20,000 times too fast. Its 20 activation energies are off by 7 kJ/mol (42%), which missed. In that order CCSD(T), which lacks that Ti case, is off by 6%, 16%, elevenfold, eightfold and 21%. Four more cases have no calculated rate. Nearly all the rates are of silanes and germanes, and none is of Mo, W, Ru, Rh or Ir, nor of an exchange between centres, a silylation, an addition to an oxo or a transfer of O.", "In 47 random cases with a rate, most of them small, a separate search from other random starts gave one over ten times higher in 1 (2%), by 300,000 times, and over ten times lower in 2.", "DFT refines only the potential's lowest saddle for a stage, unless that fails. "], "molecules": {"CrO2Cl2": {"spin": "singlet", "reacting_bonds": ["Cr–Cl 2.11 Å, order 1.05"], "charges_e": ["Cr +0.70"], "dipole_D": 0.34, "symmetry_number": 2}, "HI": {"spin": "singlet", "reacting_bonds": ["H–I 1.61 Å, order 0.99"], "dipole_D": 0.51, "symmetry_number": 1}, "CrO2ClI": {"spin": "singlet", "reacting_bonds": ["Cr–I 2.45 Å, order 1.16"], "charges_e": ["Cr +0.63"], "dipole_D": 1.09, "symmetry_number": 1}, "HCl": {"spin": "singlet", "reacting_bonds": ["H–Cl 1.28 Å, order 0.99"], "dipole_D": 1.26, "symmetry_number": 1}}, "reaction_enthalpy_at_298_K_kJ_mol": {"ωB97M-V": -9.4, "PW6B95-D3(BJ)": -15.1, "PBE0-D3(BJ)": -14.4, "r²SCAN-D4": -9.5, "CCSD(T)": -14.4, "range": "5.7 kJ/mol, 45% of their mean size", "signs": "agree"}, "of_which_zero_point_kJ_mol": 1.7, "reaction_entropy_at_298_K_J_mol_K": 5.9, "ωB97M-V_reaction_free_energy_at_1_bar_kJ_mol": {"100 °C": -11.6, "200 °C": -12.0, "300 °C": -12.5, "400 °C": -13.0}, "paths": [{"whole_spin": "singlet", "tries": 192, "path": "The lowest found. A lower one may exist.", "stages": [{"saddle_between": "the reactants' complex and the products' complex, by descents in DFT", "imaginary_mode_cm-1": "639i", "enthalpy_over_the_free_reactants_at_298_K_kJ_mol": {"ωB97M-V": 82.6, "PW6B95-D3(BJ)": 69.7, "PBE0-D3(BJ)": 63.1, "r²SCAN-D4": 62.1, "CCSD(T)": 68.7, "range": "20.5 kJ/mol, 30% of their mean size", "signs": "agree"}, "of_which_zero_point_kJ_mol": -2.1, "entropy_at_298_K_J_mol_K": -141.6, "parting": ["Cr–Cl 2.32 Å, order 0.76", "H–I 1.73 Å, order 0.68"], "forming": ["Cr–I 2.80 Å, order 0.66", "H–Cl 1.75 Å, order 0.27"], "charge_on_the_first_reactants_atoms_e": -0.16, "structure_Å": "Cr 0.00 0.00 0.00; Cl 0.24 -0.04 2.15; Cl 1.96 1.25 -0.02; O -1.39 0.62 -0.16; O -0.05 -1.49 -0.36; I 0.39 0.50 -2.73; H 1.62 1.19 -1.74"}]}], "rates": {"°C": [100, 200, 300, 400], "log10_rate_constant_cm3_per_molecule_and_s": {"ωB97M-V": [-25.3, -22.7, -21.0, -19.8], "PW6B95-D3(BJ)": [-23.5, -21.3, -19.8, -18.8], "PBE0-D3(BJ)": [-22.6, -20.6, -19.2, -18.3], "r²SCAN-D4": [-22.4, -20.5, -19.1, -18.2], "CCSD(T)": [-23.3, -21.2, -19.7, -18.7], "range": [2.9, 2.2, 1.9, 1.6]}, "ωB97M-V_log10_chance_per_collision": [-15.7, -13.2, -11.5, -10.3], "ωB97M-V_limited_at_300_°C_by": "a saddle", "ωB97M-V_tunnelling_factor_at_the_highest_saddle": [1.3, 1.2, 1.1, 1.1]}, "run_times": ["search over shapes, conformers and spins, with the learned potential OrbMol-v2, 4 runs (2 to 5 atoms): 7 to 25 s each on 4 vCPUs (AMD EPYC, Intel Xeon).", "ωB97X-D3(BJ) relaxations and vibrations, and single points in four functionals, in PySCF, 4 runs (5 atoms): 191 to 5,005 s each on 8 vCPUs (AMD EPYC, Intel Xeon).", "ωB97X-D3(BJ) relaxations and vibrations, and single points in four functionals, in PySCF, 2 runs (2 atoms): 8 to 11 s each on 4 vCPUs (AMD EPYC).", "search for a reaction's path, with the learned potential OrbMol-v2, 2 runs (7 atoms): 145 to 250 s each on 16 vCPUs (AMD EPYC).", "ωB97X-D3(BJ) saddle search and vibrations, and single points in four functionals, in PySCF (7 atoms): 1,208 s on 8 vCPUs (AMD EPYC).", "CCSD(T) in a triple-zeta basis, and MP2 in that and a quadruple-zeta one, in PySCF (7 atoms): 1,644 s on 16 vCPUs (AMD EPYC).", "CCSD(T) in a triple-zeta basis, and MP2 in that and a quadruple-zeta one, in PySCF, 2 runs (5 atoms): 278 to 498 s each on 8 vCPUs (AMD EPYC).", "CCSD(T) in a triple-zeta basis, and MP2 in that and a quadruple-zeta one, in PySCF, 2 runs (2 atoms): 4 to 5 s each on 4 vCPUs (AMD EPYC)."]}